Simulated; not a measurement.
{"series": "Reactions with AlH3 in the gas: exchange of ligands, by its Al–H, at a precursor's CH3O", "what_changes": "the precursor, which may be a fragment of one or the product of its earlier exchanges, and may never have been made", "about": "These values are gathered from the members' own records, and the series may have further members that aren't given here. A pair of members is compared in the methods that have both. The methods disagree on it if two put it in opposite orders, each by more than any stated margin, and it's otherwise too close to tell if one is within that margin. Signs are counted likewise. A percentage is null where the mean size is within the margin. Agreement between methods doesn't show that they're right.", "quantities": [{"quantity": "the reaction's enthalpy at 298 K, in kJ/mol", "methods_and_checks": ["Single points in def2-TZVPD in PySCF, on ωB97X-D3(BJ) structures (or in a few cases ωB97X-V's) that the learned potential OrbMol-v2 proposed, with harmonic thermal terms. Each is one reaction of free molecules in the gas, which was listed by rule, and the pair may react faster in another way. Against measurements on small molecules, ωB97M-V missed three of our five marks. Its reaction enthalpies are off by 7 kJ/mol on average (8%) in 27 cases with no transition metal, which passed, and by 20 (24%) in 14 with one, which missed. Its 16 rates of abstraction are off threefold on average, which passed. Its 12 other rates are off twentyfold, and their changes between like cases by 106%, which missed. The worst are its only two of transition metals: Ti(NMe2)4 with NH3 is ten million times too slow, for no known reason, and Fe(CO)4 with H2, which changes spin, 20,000 times too fast. Its 20 activation energies are off by 7 kJ/mol (42%), which missed. In that order CCSD(T), which lacks that Ti case, is off by 6%, 16%, elevenfold, eightfold and 21%. Four more cases have no calculated rate. Nearly all the rates are of silanes and germanes, and none is of Mo, W, Ru, Rh or Ir, nor of an exchange between centres, a silylation, an addition to an oxo or a transfer of O."], "members": [{"member": "Hf(CH3O)4 + AlH3 → HfH(CH3O)3 + AlH2(CH3O)", "note": "Its own record has doubts.", "ωB97M-V": 19.6, "PW6B95-D3(BJ)": 23.3, "PBE0-D3(BJ)": 23.5, "r²SCAN-D4": 21.9}, {"member": "HfH(CH3O)3 + AlH3 → HfH2(CH3O)2 + AlH2(CH3O)", "note": "Its own record has doubts.", "ωB97M-V": 44.4, "PW6B95-D3(BJ)": 48.2, "PBE0-D3(BJ)": 48.4, "r²SCAN-D4": 47.6}, {"member": "HfH2(CH3O)2 + AlH3 → HfH3(CH3O) + AlH2(CH3O)", "note": "Its own record has doubts.", "ωB97M-V": 65.6, "PW6B95-D3(BJ)": 68.7, "PBE0-D3(BJ)": 69.1, "r²SCAN-D4": 68.6}, {"member": "HfH3(CH3O) + AlH3 → HfH4 + AlH2(CH3O)", "note": "Its own record has doubts.", "ωB97M-V": 85.3, "PW6B95-D3(BJ)": 88.0, "PBE0-D3(BJ)": 88.2, "r²SCAN-D4": 88.2}, {"member": "Nb(CH3O)5 + AlH3 → NbH(CH3O)4 + AlH2(CH3O)", "note": "Its own record has doubts.", "ωB97M-V": -21.9, "PW6B95-D3(BJ)": -20.3, "PBE0-D3(BJ)": -20.0, "r²SCAN-D4": -15.3}, {"member": "Si(OCH3)4 + AlH3 → SiH(OCH3)3 + AlH2(CH3O)", "note": "Its own record has doubts.", "ωB97M-V": -14.4, "PW6B95-D3(BJ)": -18.2, "PBE0-D3(BJ)": -17.0, "r²SCAN-D4": -18.0}, {"member": "SiH(OCH3)3 + AlH3 → SiH2(OCH3)2 + AlH2(CH3O)", "note": "Its own record has doubts.", "ωB97M-V": -17.0, "PW6B95-D3(BJ)": -19.9, "PBE0-D3(BJ)": -19.2, "r²SCAN-D4": -20.0}, {"member": "SiH2(OCH3)2 + AlH3 → SiH3OCH3 + AlH2(CH3O)", "note": "Its own record has doubts.", "ωB97M-V": -23.1, "PW6B95-D3(BJ)": -25.9, "PBE0-D3(BJ)": -25.1, "r²SCAN-D4": -27.3}, {"member": "SiH3OCH3 + AlH3 → SiH4 + AlH2(CH3O)", "note": "Its own record has doubts.", "ωB97M-V": -53.3, "PW6B95-D3(BJ)": -55.3, "PBE0-D3(BJ)": -54.6, "r²SCAN-D4": -57.9}, {"member": "Ta(CH3O)5 + AlH3 → TaH(CH3O)4 + AlH2(CH3O)", "note": "Its own record has doubts.", "ωB97M-V": -9.7, "PW6B95-D3(BJ)": -9.6, "PBE0-D3(BJ)": -9.8, "r²SCAN-D4": -7.5}, {"member": "TaH(CH3O)4 + AlH3 → TaH2(CH3O)3 + AlH2(CH3O)", "note": "Its own record has doubts.", "ωB97M-V": 10.9, "PW6B95-D3(BJ)": 11.3, "PBE0-D3(BJ)": 12.3, "r²SCAN-D4": 12.9}, {"member": "TaH2(CH3O)3 + AlH3 → TaH3(CH3O)2 + AlH2(CH3O)", "note": "Its own record has doubts.", "ωB97M-V": 1.8, "PW6B95-D3(BJ)": 7.7, "PBE0-D3(BJ)": 7.9, "r²SCAN-D4": 16.0}, {"member": "TaH3(CH3O)2 + AlH3 → TaH4(CH3O) + AlH2(CH3O)", "note": "Its own record has doubts.", "ωB97M-V": 70.9, "PW6B95-D3(BJ)": 72.9, "PBE0-D3(BJ)": 72.0, "r²SCAN-D4": 70.3}], "agreement": {"margin": 4.0, "all methods": {"on_each_member's_sign": {"agree": 12, "disagree": 0, "too_close_to_tell": 1}, "on_each_pair's_order": {"agree": 72, "disagree": 1, "too_close_to_tell": 5}}, "PW6B95-D3(BJ) against ωB97M-V": {"on_each_member's_sign": {"agree": 12, "disagree": 0, "too_close_to_tell": 1}, "on_each_pair's_order": {"agree": 73, "disagree": 0, "too_close_to_tell": 5}, "mean_difference": 0.908, "mean_absolute_difference_as_percent_of_the_mean_size": 7.9, "mean_absolute_difference_in_changes_between_members_as_percent_of_their_mean_size": 7.3}, "PBE0-D3(BJ) against ωB97M-V": {"on_each_member's_sign": {"agree": 12, "disagree": 0, "too_close_to_tell": 1}, "on_each_pair's_order": {"agree": 73, "disagree": 0, "too_close_to_tell": 5}, "mean_difference": 1.28, "mean_absolute_difference_as_percent_of_the_mean_size": 7.5, "mean_absolute_difference_in_changes_between_members_as_percent_of_their_mean_size": 6.7}, "r²SCAN-D4 against ωB97M-V": {"on_each_member's_sign": {"agree": 12, "disagree": 0, "too_close_to_tell": 1}, "on_each_pair's_order": {"agree": 72, "disagree": 1, "too_close_to_tell": 5}, "mean_difference": 1.57, "mean_absolute_difference_as_percent_of_the_mean_size": 12.0, "mean_absolute_difference_in_changes_between_members_as_percent_of_their_mean_size": 11.4}}}, {"quantity": "the enthalpy of the fastest path's highest saddle over the free reactants at 298 K, in kJ/mol", "methods_and_checks": ["Single points in def2-TZVPD in PySCF, on ωB97X-D3(BJ) structures (or in a few cases ωB97X-V's) that the learned potential OrbMol-v2 proposed, with harmonic thermal terms. Each is one reaction of free molecules in the gas, which was listed by rule, and the pair may react faster in another way. Against measurements on small molecules, ωB97M-V missed three of our five marks. Its reaction enthalpies are off by 7 kJ/mol on average (8%) in 27 cases with no transition metal, which passed, and by 20 (24%) in 14 with one, which missed. Its 16 rates of abstraction are off threefold on average, which passed. Its 12 other rates are off twentyfold, and their changes between like cases by 106%, which missed. The worst are its only two of transition metals: Ti(NMe2)4 with NH3 is ten million times too slow, for no known reason, and Fe(CO)4 with H2, which changes spin, 20,000 times too fast. Its 20 activation energies are off by 7 kJ/mol (42%), which missed. In that order CCSD(T), which lacks that Ti case, is off by 6%, 16%, elevenfold, eightfold and 21%. Four more cases have no calculated rate. Nearly all the rates are of silanes and germanes, and none is of Mo, W, Ru, Rh or Ir, nor of an exchange between centres, a silylation, an addition to an oxo or a transfer of O."], "members": [{"member": "Hf(CH3O)4 + AlH3 → HfH(CH3O)3 + AlH2(CH3O)", "note": "Its own record has doubts.", "ωB97M-V": -81.5, "PW6B95-D3(BJ)": -89.5, "PBE0-D3(BJ)": -90.6, "r²SCAN-D4": -94.5}, {"member": "HfH(CH3O)3 + AlH3 → HfH2(CH3O)2 + AlH2(CH3O)", "note": "Its own record has doubts.", "ωB97M-V": -49.2, "PW6B95-D3(BJ)": -60.7, "PBE0-D3(BJ)": -58.1, "r²SCAN-D4": -59.3}, {"member": "HfH2(CH3O)2 + AlH3 → HfH3(CH3O) + AlH2(CH3O)", "note": "Its own record has doubts.", "ωB97M-V": -59.2, "PW6B95-D3(BJ)": -70.6, "PBE0-D3(BJ)": -68.8, "r²SCAN-D4": -69.0}, {"member": "HfH3(CH3O) + AlH3 → HfH4 + AlH2(CH3O)", "note": "Its own record has doubts.", "ωB97M-V": -51.0, "PW6B95-D3(BJ)": -60.7, "PBE0-D3(BJ)": -59.4, "r²SCAN-D4": -58.4}, {"member": "Si(OCH3)4 + AlH3 → SiH(OCH3)3 + AlH2(CH3O)", "note": "Its own record has doubts.", "ωB97M-V": -29.0, "PW6B95-D3(BJ)": -37.0, "PBE0-D3(BJ)": -33.4, "r²SCAN-D4": -38.5}, {"member": "SiH(OCH3)3 + AlH3 → SiH2(OCH3)2 + AlH2(CH3O)", "note": "Its own record has doubts.", "ωB97M-V": -40.2, "PW6B95-D3(BJ)": -48.2, "PBE0-D3(BJ)": -46.8, "r²SCAN-D4": -49.0}, {"member": "SiH2(OCH3)2 + AlH3 → SiH3OCH3 + AlH2(CH3O)", "note": "Its own record has doubts.", "ωB97M-V": -49.9, "PW6B95-D3(BJ)": -59.5, "PBE0-D3(BJ)": -60.2, "r²SCAN-D4": -61.9}, {"member": "SiH3OCH3 + AlH3 → SiH4 + AlH2(CH3O)", "note": "Its own record has doubts.", "ωB97M-V": -45.1, "PW6B95-D3(BJ)": -53.5, "PBE0-D3(BJ)": -54.7, "r²SCAN-D4": -56.7}, {"member": "TaH2(CH3O)3 + AlH3 → TaH3(CH3O)2 + AlH2(CH3O)", "note": "Its own record has doubts.", "ωB97M-V": -109.7, "PW6B95-D3(BJ)": -119.0, "PBE0-D3(BJ)": -116.8, "r²SCAN-D4": -115.5}, {"member": "TaH3(CH3O)2 + AlH3 → TaH4(CH3O) + AlH2(CH3O)", "note": "Its own record has doubts.", "ωB97M-V": -75.8, "PW6B95-D3(BJ)": -89.9, "PBE0-D3(BJ)": -87.6, "r²SCAN-D4": -91.6}], "agreement": {"margin": 4.0, "all methods": {"on_each_member's_sign": {"agree": 10, "disagree": 0}, "on_each_pair's_order": {"agree": 39, "disagree": 0, "too_close_to_tell": 6}}, "PW6B95-D3(BJ) against ωB97M-V": {"on_each_member's_sign": {"agree": 10, "disagree": 0}, "on_each_pair's_order": {"agree": 41, "disagree": 0, "too_close_to_tell": 4}, "mean_difference": -9.8, "mean_absolute_difference_as_percent_of_the_mean_size": 16.6, "mean_absolute_difference_in_changes_between_members_as_percent_of_their_mean_size": 8.4}, "PBE0-D3(BJ) against ωB97M-V": {"on_each_member's_sign": {"agree": 10, "disagree": 0}, "on_each_pair's_order": {"agree": 40, "disagree": 0, "too_close_to_tell": 5}, "mean_difference": -8.58, "mean_absolute_difference_as_percent_of_the_mean_size": 14.5, "mean_absolute_difference_in_changes_between_members_as_percent_of_their_mean_size": 9.1}, "r²SCAN-D4 against ωB97M-V": {"on_each_member's_sign": {"agree": 10, "disagree": 0}, "on_each_pair's_order": {"agree": 39, "disagree": 0, "too_close_to_tell": 6}, "mean_difference": -10.4, "mean_absolute_difference_as_percent_of_the_mean_size": 17.6, "mean_absolute_difference_in_changes_between_members_as_percent_of_their_mean_size": 12.7}}}]}